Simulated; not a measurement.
{"material": "Pnma La₂S₃(101) on P2₁2₁2₁ As₂O₅(100)", "family": "junctions of semiconductors and insulators", "design": {"substrate": "As2O5", "film": "La2S3", "fit": 1}, "method": "Our DFT code. r²SCAN+rVV10 with PAW at 480 eV and a dipole correction, on two stoichiometric slabs that meet at one interface, in vacuum. A metal's slab is about 12 Å thick, and another's about 18 to 22 Å, or less in the densest crystals. The learned potential PET-MAD, with D3, thins the strained film, relaxes each slab's far face, and searches the placings of a few stored endings. It moves a magnetic metal, and some other magnets, only as a whole, and those thin as a usual metal does. For up to three pairs of endings, DFT then relaxes up to 6 Å on each side of the interface, with the rest of the film rigid, and the same atoms of each slab alone. The values are those of the pair with the highest work of separation less the cost of its two cuts, which is the potential's less what the bare slabs gain in DFT. Band edges are the unstrained bulk crystals' in HSE06, plus spin–orbit shifts from r²SCAN in VASP where an element is as heavy as Cu (in a magnet, only with Se, Br, Te or I). They are lined up by the atoms' potentials in each slab's middle, and followed to the interface along any field there. Where a metal's carriers enter r²SCAN's own bands, they are read just behind the relaxed atoms. The crystals were relaxed once beforehand in VASP's r²SCAN+rVV10, and PET-MAD ranked their faces.", "check_against_measurements": {"summary": "The valence offsets were compared with published measurements on 103 pairs, whatever face was measured, and the conduction offsets on 40, many of them derived from measured gaps. They were 0.91 and 0.93 eV off (root mean square). Half of the valence offsets were within 0.38 eV, but 19 missed by over 1 eV, and the worst by 3.9 eV. Sorted afterwards, those with a face that is said to be made neutral by a partly filled plane, or with a warning of a field, did no better than predicting no change, and those with a gap of over 6 eV were about 1.2 eV off. The work and the dipole are unchecked. About a fifth of the library was added after this comparison: most of its magnets, ordered alloys and semimetals, every crystal of over 24 atoms, and those with Pr, Nd or a noble gas.", "properties": {"valence offset": {"bar": "missed, with a mean error in a change of 0.92 eV, against a bar of 0.35 and 1.76 for predicting no change", "least_change_taken_as_resolved": "0.95 eV"}, "conduction offset": {"bar": "missed, with a mean error in a change of 0.70 eV, against a bar of 0.35 and 1.42 for predicting no change", "least_change_taken_as_resolved": "0.95 eV"}}}, "no_result": "The band edges of bulk La₂S₃ couldn't be calculated, so no DFT was run on the interface. The electrons did not reach self-consistency.", "run_times": ["r²SCAN+rVV10 potentials and edges of a bulk crystal in our DFT code, 2 runs (20 to 28 atoms): 9 to 23 s each on 16 vCPUs (AMD EPYC, Intel Xeon).", "HSE06 band edges of a bulk crystal in our DFT code, 2 runs (20 to 28 atoms): 6 to 14 s each on 60 vCPUs (AMD EPYC).", "structure search with the learned potential PET-MAD and D3 (384 atoms): 3,471 s on 16 vCPUs (AMD EPYC)."]}